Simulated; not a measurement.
{"series": "Thermal ALD from Ir(acac)(CO)2 and AlH3(N(CH3)3)", "what_changes": "the film or its face", "about": "These values are gathered from the members' own records, and the series may have further members that aren't given here. A pair of members is compared in the methods that have both. The methods disagree on it if two put it in opposite orders, each by more than any stated margin, and it's otherwise too close to tell if one is within that margin. Signs are counted likewise. A percentage is null where the mean size is within the margin. Agreement between methods doesn't show that they're right.", "quantities": [{"quantity": "the lowest temperature at which the precursor by itself goes on depositing its metal, or a carbide, nitride, oxide or phosphide of it, in K", "methods_and_checks": ["Our own mean-field simulations of thermal ALD on one face of the film, every 25 °C from 50 to 650 °C, with rate constants from plane-wave DFT: rev-vdW-DF2's structures and vibrations, and each functional's single points. Doses are 10 Pa of the precursor for 2 s and 100 Pa of each co-reactant for 10 s. optB88-vdW is close kin to rev-vdW-DF2, and RPBE has no dispersion, which can give a molecule a false barrier to landing. The model has only the film's own surface and buries free carbon only where a quantity says so, so it can miss the decomposition that ends a real window. It assumes that by-products never return, so that an uphill cycle can run, that a dose of Si or B limits itself, and that just one layer of a compound film can react in a cycle, and mixes freely. It also assumes that H and a co-reactant's own species don't crowd the precursor's, though in DFT's layers they do. Many windows rest on that, so a note gives rev-vdW-DF2's value with shared crowding where it differs. Each cycle has its own list of steps, whose choice can change a carbon-bearing precursor's growth hundreds of times, and decide whether there is any. A full layer can jam, since a step's products need their whole size in it, which can give a false lack of growth. Growth can be very sensitive to those sizes: making one residue 7% smaller cut one cycle's a hundredfold, and giving fragments that differ only in H their own sizes, in place of one, moved some onsets by over 200 K, in several functionals alike. Growth counts as the film's where it's near its composition, the precursor doesn't go on depositing with its residues, and no one foreign solid stays favoured, with over one atom a nm² of its foreign elements on the face, through all the doses (in unlimited growth, the precursor's) of the last cycle, or of most of the last ones where they swing. One usually is after some dose, so a real film may be impure. Growth doesn't count as self-limited where a longer dose of the precursor, or of a co-reactant with Al or Zn, was found to raise the deposit steeply, to several layers. All four functionals put every checked deposition from a halide, a carbonyl or RuO4 too far uphill, by about half of its enthalpy's mean size, so a lack of growth, or etching, may be false even where they agree. This model missed our pass mark against published processes (70% of each outcome right, and temperatures within 50 K, better than guessing their median and 75% in order). So did an earlier version, whose cases guided its changes. It ran at its own doses, on flat faces, and is fitted to no case, but wasn't built blind to any. Growth counted, self-limited or not, at any temperature that the paper tried, unless one foreign solid stayed favoured. The figures are rev-vdW-DF2's. Its new cases are too few for a pass. Of 6 processes that grew the metal, it grew it in 3, but all of those are just old cases with one more dose. In 6 that grew an oxide or a nitride, it grew no metal, but nothing else either. For 7 precursors, its temperatures of decomposition were a mean 219 K from the published ones (42% of the absolute temperature; +162 K with its sign), or 120 K (23%; +40 K) if their carbon can become graphite, against 85 K for guessing their median. Many of the published ones are only upper bounds, and one is disputed. On the old cases, which are no test of the changes, it grew the metal in 19 of the 24 that did (RPBE in 4, and rev-vdW-DF2 in 2 if every adsorbate crowds every other), and wrongly in 3 of the 11 that didn't. It was off by 78 K (16%; +58 K) in 18 lowest reported temperatures of growth, against 47 K for guessing, and by 267 K (50%; +255 K) in 8 of decomposition, or 126 K (24%; +37 K) with graphite, against 86 K. Temperatures outside 50 to 650 °C count as those ends, and without graphite 9 of the 15 precursors didn't decompose below 650 °C. Most of the processes that grew the metal burn the ligands of Ru, Rh or Ir, and none confirms the model's growth from a chloride, or of a silicide or an aluminide. The model also missed our pass mark on published processes for Co, Cu, Ni, Pt, W and four nitrides, with no silicide or aluminide among them. They were listed beforehand, but the model was then changed after runs on closely related cycles, and a few weren't calculated. In rev-vdW-DF2 it grew the metal in 13 of 15 that did (7 if every adsorbate crowds every other, and 4 in RPBE), though two of those were only a Cu precursor's own decomposition. The count stayed at 13 until more of nitrogen's steps were added, which made it 14, but that came after these results had been seen, so the gain is no test. It grew the metal in just 2 of 12 more that had been set aside as poorer tests. It grew a conducting nitride in 2 of 10 that did, and only from 450 °C. Of 28 that gave an oxide, another nitride or nothing, it wrongly grew the conductor in 11 (4 with that crowding), and nothing in 14. With O₂ or O₃ as the only co-reactant, all 12 processes of Co, Cu, Ni and W really gave oxides, but it gave the metal in 7. It was off by a mean 122 K (23% of the absolute temperature; +89 K with its sign) in 11 lowest reported temperatures of growth, most of all on the nitrides, against 79 K for guessing their median. In 11 temperatures of decomposition, many only bounds and none on Cu or Ni, it was off by 264 K (51%; +264 K), or 135 K (26%; +84 K) with graphite, against 66 K. Those figures count as 650 °C the 2 that didn't grow below that, and the 7 that didn't decompose (1 with graphite)."], "members": [{"member": "Ir(111)", "note": "No temperature can be given in RPBE. The precursor's carbon has no sink in the model's main runs, so any that stays shuts the face, and limits the growth by assumption. A lack of deposition by the precursor alone, or a window's upper end, is therefore no sign that it's stable. In the other limit, if its carbon can also become graphite with no barrier, which may be too easy, the precursor alone first goes on depositing at 175 °C in rev-vdW-DF2. Only bare C atoms and chains become graphite, so any other fragments can jam the face, and delay that by over 100 K.", "rev-vdW-DF2": 573.0, "r²SCAN+rVV10": 598.0, "optB88-vdW": 573.0}, {"member": "IrAl(110)", "note": "No temperature can be given in rev-vdW-DF2, r²SCAN+rVV10 and optB88-vdW. Any metal from the precursor by itself grows at this compound face's rates, though it would soon cover the face, so such growth may be false. The precursor's carbon has no sink in the model's main runs, so any that stays shuts the face, and limits the growth by assumption. A lack of deposition by the precursor alone, or a window's upper end, is therefore no sign that it's stable. In the other limit, if its carbon can also become graphite with no barrier, which may be too easy, the precursor alone still stops up to 650 °C in rev-vdW-DF2. Other residues, or fragments that don't reach bare C, can still shut the face, so that is no sign of stability either.", "RPBE": 898.0}]}, {"quantity": "the lowest temperature at which one dose of the precursor by itself leaves a C atom a nm² in broken ligands, in K", "methods_and_checks": ["Our own mean-field simulations of thermal ALD on one face of the film, every 25 °C from 50 to 650 °C, with rate constants from plane-wave DFT: rev-vdW-DF2's structures and vibrations, and each functional's single points. Doses are 10 Pa of the precursor for 2 s and 100 Pa of each co-reactant for 10 s. optB88-vdW is close kin to rev-vdW-DF2, and RPBE has no dispersion, which can give a molecule a false barrier to landing. The model has only the film's own surface and buries free carbon only where a quantity says so, so it can miss the decomposition that ends a real window. It assumes that by-products never return, so that an uphill cycle can run, that a dose of Si or B limits itself, and that just one layer of a compound film can react in a cycle, and mixes freely. It also assumes that H and a co-reactant's own species don't crowd the precursor's, though in DFT's layers they do. Many windows rest on that, so a note gives rev-vdW-DF2's value with shared crowding where it differs. Each cycle has its own list of steps, whose choice can change a carbon-bearing precursor's growth hundreds of times, and decide whether there is any. A full layer can jam, since a step's products need their whole size in it, which can give a false lack of growth. Growth can be very sensitive to those sizes: making one residue 7% smaller cut one cycle's a hundredfold, and giving fragments that differ only in H their own sizes, in place of one, moved some onsets by over 200 K, in several functionals alike. Growth counts as the film's where it's near its composition, the precursor doesn't go on depositing with its residues, and no one foreign solid stays favoured, with over one atom a nm² of its foreign elements on the face, through all the doses (in unlimited growth, the precursor's) of the last cycle, or of most of the last ones where they swing. One usually is after some dose, so a real film may be impure. Growth doesn't count as self-limited where a longer dose of the precursor, or of a co-reactant with Al or Zn, was found to raise the deposit steeply, to several layers. All four functionals put every checked deposition from a halide, a carbonyl or RuO4 too far uphill, by about half of its enthalpy's mean size, so a lack of growth, or etching, may be false even where they agree. This model missed our pass mark against published processes (70% of each outcome right, and temperatures within 50 K, better than guessing their median and 75% in order). So did an earlier version, whose cases guided its changes. It ran at its own doses, on flat faces, and is fitted to no case, but wasn't built blind to any. Growth counted, self-limited or not, at any temperature that the paper tried, unless one foreign solid stayed favoured. The figures are rev-vdW-DF2's. Its new cases are too few for a pass. Of 6 processes that grew the metal, it grew it in 3, but all of those are just old cases with one more dose. In 6 that grew an oxide or a nitride, it grew no metal, but nothing else either. For 7 precursors, its temperatures of decomposition were a mean 219 K from the published ones (42% of the absolute temperature; +162 K with its sign), or 120 K (23%; +40 K) if their carbon can become graphite, against 85 K for guessing their median. Many of the published ones are only upper bounds, and one is disputed. On the old cases, which are no test of the changes, it grew the metal in 19 of the 24 that did (RPBE in 4, and rev-vdW-DF2 in 2 if every adsorbate crowds every other), and wrongly in 3 of the 11 that didn't. It was off by 78 K (16%; +58 K) in 18 lowest reported temperatures of growth, against 47 K for guessing, and by 267 K (50%; +255 K) in 8 of decomposition, or 126 K (24%; +37 K) with graphite, against 86 K. Temperatures outside 50 to 650 °C count as those ends, and without graphite 9 of the 15 precursors didn't decompose below 650 °C. Most of the processes that grew the metal burn the ligands of Ru, Rh or Ir, and none confirms the model's growth from a chloride, or of a silicide or an aluminide. The model also missed our pass mark on published processes for Co, Cu, Ni, Pt, W and four nitrides, with no silicide or aluminide among them. They were listed beforehand, but the model was then changed after runs on closely related cycles, and a few weren't calculated. In rev-vdW-DF2 it grew the metal in 13 of 15 that did (7 if every adsorbate crowds every other, and 4 in RPBE), though two of those were only a Cu precursor's own decomposition. The count stayed at 13 until more of nitrogen's steps were added, which made it 14, but that came after these results had been seen, so the gain is no test. It grew the metal in just 2 of 12 more that had been set aside as poorer tests. It grew a conducting nitride in 2 of 10 that did, and only from 450 °C. Of 28 that gave an oxide, another nitride or nothing, it wrongly grew the conductor in 11 (4 with that crowding), and nothing in 14. With O₂ or O₃ as the only co-reactant, all 12 processes of Co, Cu, Ni and W really gave oxides, but it gave the metal in 7. It was off by a mean 122 K (23% of the absolute temperature; +89 K with its sign) in 11 lowest reported temperatures of growth, most of all on the nitrides, against 79 K for guessing their median. In 11 temperatures of decomposition, many only bounds and none on Cu or Ni, it was off by 264 K (51%; +264 K), or 135 K (26%; +84 K) with graphite, against 66 K. Those figures count as 650 °C the 2 that didn't grow below that, and the 7 that didn't decompose (1 with graphite)."], "members": [{"member": "Ir(111)", "note": "None up to 923 K in RPBE. Perhaps lower in rev-vdW-DF2, r²SCAN+rVV10 and optB88-vdW. The precursor's carbon has no sink in the model's main runs, so any that stays shuts the face, and limits the growth by assumption. A lack of deposition by the precursor alone, or a window's upper end, is therefore no sign that it's stable. In the other limit, if its carbon can also become graphite with no barrier, which may be too easy, the precursor alone first goes on depositing at 175 °C in rev-vdW-DF2. Only bare C atoms and chains become graphite, so any other fragments can jam the face, and delay that by over 100 K.", "rev-vdW-DF2": 323.0, "r²SCAN+rVV10": 323.0, "optB88-vdW": 323.0}, {"member": "IrAl(110)", "note": "Perhaps lower in rev-vdW-DF2, r²SCAN+rVV10, optB88-vdW and RPBE. Any metal from the precursor by itself grows at this compound face's rates, though it would soon cover the face, so such growth may be false. The precursor's carbon has no sink in the model's main runs, so any that stays shuts the face, and limits the growth by assumption. A lack of deposition by the precursor alone, or a window's upper end, is therefore no sign that it's stable. In the other limit, if its carbon can also become graphite with no barrier, which may be too easy, the precursor alone still stops up to 650 °C in rev-vdW-DF2. Other residues, or fragments that don't reach bare C, can still shut the face, so that is no sign of stability either.", "rev-vdW-DF2": 323.0, "r²SCAN+rVV10": 323.0, "optB88-vdW": 323.0, "RPBE": 323.0}], "agreement": {"margin": 25.0, "all methods but RPBE": {"on_each_member's_sign": {"agree": 2, "disagree": 0}, "on_each_pair's_order": {"agree": 0, "disagree": 0, "too_close_to_tell": 1}}, "all methods": {"on_each_member's_sign": {"agree": 2, "disagree": 0}, "on_each_pair's_order": {"agree": 0, "disagree": 0, "too_close_to_tell": 1}}, "r²SCAN+rVV10 against rev-vdW-DF2": {"on_each_member's_sign": {"agree": 2, "disagree": 0}, "on_each_pair's_order": {"agree": 0, "disagree": 0, "too_close_to_tell": 1}, "mean_difference": 0.0, "mean_absolute_difference_as_percent_of_the_mean_size": 0.0, "mean_absolute_difference_in_changes_between_members_as_percent_of_their_mean_size": null}, "optB88-vdW against rev-vdW-DF2": {"on_each_member's_sign": {"agree": 2, "disagree": 0}, "on_each_pair's_order": {"agree": 0, "disagree": 0, "too_close_to_tell": 1}, "mean_difference": 0.0, "mean_absolute_difference_as_percent_of_the_mean_size": 0.0, "mean_absolute_difference_in_changes_between_members_as_percent_of_their_mean_size": null}}}, {"quantity": "the width of the film's window of self-limited growth up to 400 °C, in K (25 for each temperature in it)", "methods_and_checks": ["Our own mean-field simulations of thermal ALD on one face of the film, every 25 °C from 50 to 650 °C, with rate constants from plane-wave DFT: rev-vdW-DF2's structures and vibrations, and each functional's single points. Doses are 10 Pa of the precursor for 2 s and 100 Pa of each co-reactant for 10 s. optB88-vdW is close kin to rev-vdW-DF2, and RPBE has no dispersion, which can give a molecule a false barrier to landing. The model has only the film's own surface and buries free carbon only where a quantity says so, so it can miss the decomposition that ends a real window. It assumes that by-products never return, so that an uphill cycle can run, that a dose of Si or B limits itself, and that just one layer of a compound film can react in a cycle, and mixes freely. It also assumes that H and a co-reactant's own species don't crowd the precursor's, though in DFT's layers they do. Many windows rest on that, so a note gives rev-vdW-DF2's value with shared crowding where it differs. Each cycle has its own list of steps, whose choice can change a carbon-bearing precursor's growth hundreds of times, and decide whether there is any. A full layer can jam, since a step's products need their whole size in it, which can give a false lack of growth. Growth can be very sensitive to those sizes: making one residue 7% smaller cut one cycle's a hundredfold, and giving fragments that differ only in H their own sizes, in place of one, moved some onsets by over 200 K, in several functionals alike. Growth counts as the film's where it's near its composition, the precursor doesn't go on depositing with its residues, and no one foreign solid stays favoured, with over one atom a nm² of its foreign elements on the face, through all the doses (in unlimited growth, the precursor's) of the last cycle, or of most of the last ones where they swing. One usually is after some dose, so a real film may be impure. Growth doesn't count as self-limited where a longer dose of the precursor, or of a co-reactant with Al or Zn, was found to raise the deposit steeply, to several layers. All four functionals put every checked deposition from a halide, a carbonyl or RuO4 too far uphill, by about half of its enthalpy's mean size, so a lack of growth, or etching, may be false even where they agree. This model missed our pass mark against published processes (70% of each outcome right, and temperatures within 50 K, better than guessing their median and 75% in order). So did an earlier version, whose cases guided its changes. It ran at its own doses, on flat faces, and is fitted to no case, but wasn't built blind to any. Growth counted, self-limited or not, at any temperature that the paper tried, unless one foreign solid stayed favoured. The figures are rev-vdW-DF2's. Its new cases are too few for a pass. Of 6 processes that grew the metal, it grew it in 3, but all of those are just old cases with one more dose. In 6 that grew an oxide or a nitride, it grew no metal, but nothing else either. For 7 precursors, its temperatures of decomposition were a mean 219 K from the published ones (42% of the absolute temperature; +162 K with its sign), or 120 K (23%; +40 K) if their carbon can become graphite, against 85 K for guessing their median. Many of the published ones are only upper bounds, and one is disputed. On the old cases, which are no test of the changes, it grew the metal in 19 of the 24 that did (RPBE in 4, and rev-vdW-DF2 in 2 if every adsorbate crowds every other), and wrongly in 3 of the 11 that didn't. It was off by 78 K (16%; +58 K) in 18 lowest reported temperatures of growth, against 47 K for guessing, and by 267 K (50%; +255 K) in 8 of decomposition, or 126 K (24%; +37 K) with graphite, against 86 K. Temperatures outside 50 to 650 °C count as those ends, and without graphite 9 of the 15 precursors didn't decompose below 650 °C. Most of the processes that grew the metal burn the ligands of Ru, Rh or Ir, and none confirms the model's growth from a chloride, or of a silicide or an aluminide. The model also missed our pass mark on published processes for Co, Cu, Ni, Pt, W and four nitrides, with no silicide or aluminide among them. They were listed beforehand, but the model was then changed after runs on closely related cycles, and a few weren't calculated. In rev-vdW-DF2 it grew the metal in 13 of 15 that did (7 if every adsorbate crowds every other, and 4 in RPBE), though two of those were only a Cu precursor's own decomposition. The count stayed at 13 until more of nitrogen's steps were added, which made it 14, but that came after these results had been seen, so the gain is no test. It grew the metal in just 2 of 12 more that had been set aside as poorer tests. It grew a conducting nitride in 2 of 10 that did, and only from 450 °C. Of 28 that gave an oxide, another nitride or nothing, it wrongly grew the conductor in 11 (4 with that crowding), and nothing in 14. With O₂ or O₃ as the only co-reactant, all 12 processes of Co, Cu, Ni and W really gave oxides, but it gave the metal in 7. It was off by a mean 122 K (23% of the absolute temperature; +89 K with its sign) in 11 lowest reported temperatures of growth, most of all on the nitrides, against 79 K for guessing their median. In 11 temperatures of decomposition, many only bounds and none on Cu or Ni, it was off by 264 K (51%; +264 K), or 135 K (26%; +84 K) with graphite, against 66 K. Those figures count as 650 °C the 2 that didn't grow below that, and the 7 that didn't decompose (1 with graphite)."], "members": [{"member": "Ir(111)", "note": "The precursor's carbon has no sink in the model's main runs, so any that stays shuts the face, and limits the growth by assumption. A lack of deposition by the precursor alone, or a window's upper end, is therefore no sign that it's stable. In the other limit, if its carbon can also become graphite with no barrier, which may be too easy, the precursor alone first goes on depositing at 175 °C in rev-vdW-DF2. Only bare C atoms and chains become graphite, so any other fragments can jam the face, and delay that by over 100 K.", "rev-vdW-DF2": 0.0, "r²SCAN+rVV10": 0.0, "optB88-vdW": 0.0, "RPBE": 0.0}, {"member": "IrAl(110)", "note": "Any metal from the precursor by itself grows at this compound face's rates, though it would soon cover the face, so such growth may be false. The precursor's carbon has no sink in the model's main runs, so any that stays shuts the face, and limits the growth by assumption. A lack of deposition by the precursor alone, or a window's upper end, is therefore no sign that it's stable. In the other limit, if its carbon can also become graphite with no barrier, which may be too easy, the precursor alone still stops up to 650 °C in rev-vdW-DF2. Other residues, or fragments that don't reach bare C, can still shut the face, so that is no sign of stability either.", "rev-vdW-DF2": 0.0, "r²SCAN+rVV10": 0.0, "optB88-vdW": 0.0, "RPBE": 0.0}], "agreement": {"margin": 25.0, "all methods but RPBE": {"on_each_member's_sign": {"agree": 0, "disagree": 0, "too_close_to_tell": 2}, "on_each_pair's_order": {"agree": 0, "disagree": 0, "too_close_to_tell": 1}}, "all methods": {"on_each_member's_sign": {"agree": 0, "disagree": 0, "too_close_to_tell": 2}, "on_each_pair's_order": {"agree": 0, "disagree": 0, "too_close_to_tell": 1}}, "r²SCAN+rVV10 against rev-vdW-DF2": {"on_each_member's_sign": {"agree": 0, "disagree": 0, "too_close_to_tell": 2}, "on_each_pair's_order": {"agree": 0, "disagree": 0, "too_close_to_tell": 1}, "mean_difference": 0.0, "mean_absolute_difference_as_percent_of_the_mean_size": null, "mean_absolute_difference_in_changes_between_members_as_percent_of_their_mean_size": null}, "optB88-vdW against rev-vdW-DF2": {"on_each_member's_sign": {"agree": 0, "disagree": 0, "too_close_to_tell": 2}, "on_each_pair's_order": {"agree": 0, "disagree": 0, "too_close_to_tell": 1}, "mean_difference": 0.0, "mean_absolute_difference_as_percent_of_the_mean_size": null, "mean_absolute_difference_in_changes_between_members_as_percent_of_their_mean_size": null}, "RPBE against rev-vdW-DF2": {"on_each_member's_sign": {"agree": 0, "disagree": 0, "too_close_to_tell": 2}, "on_each_pair's_order": {"agree": 0, "disagree": 0, "too_close_to_tell": 1}, "mean_difference": 0.0, "mean_absolute_difference_as_percent_of_the_mean_size": null, "mean_absolute_difference_in_changes_between_members_as_percent_of_their_mean_size": null}}}]}